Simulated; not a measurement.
{"material": "Pnma Na₂S₅(110) on P6₃/mmc LaSeF(10-12)", "family": "junctions of semiconductors and insulators", "design": {"substrate": "LaSeF", "film": "Na2S5", "fit": 1}, "method": "One abrupt interface between two stoichiometric slabs in vacuum, at 0 K, with the film strained to the substrate. Indices are on the axes of each space group's standard setting. Each crystal was relaxed beforehand in r²SCAN+rVV10 in VASP. The learned potential PET-MAD ranked its faces and endings, and with D3 chose the arrangement, and but for magnetic metals and some other magnets set the film's thinning and inner displacements and each slab's far face, which DFT holds as they are. r²SCAN+rVV10 in our DFT code (PAW, 480 eV, dipole correction) relaxed up to 6 Å on each side of the interface, and the same atoms of each slab alone, for up to three pairs of endings. The values are those of the pair with the highest work of separation less the cost of its two cuts, which is the potential's less what the bare slabs gain in DFT. Band edges are those of the unstrained bulk crystals in HSE06, plus any spin–orbit shift from r²SCAN in VASP, lined up by the atoms' potentials in each slab's middle, and followed to the interface along any field there.", "check_against_measurements": {"summary": "The valence offsets were compared with published measurements on 103 pairs, whatever face was measured, and the conduction offsets on 40, many of them derived from measured gaps. They were 0.91 and 0.93 eV off (root mean square). Half of the valence offsets were within 0.38 eV, but 19 missed by over 1 eV, and the worst by 3.9 eV. Sorted afterwards, those with a face that is said to be made neutral by a partly filled plane, or with a warning of a field, did no better than predicting no change, and those with a gap of over 6 eV were about 1.2 eV off. The work and the dipole are unchecked. About a fifth of the library was added after this comparison: most of its magnets, ordered alloys and semimetals, every crystal of over 24 atoms, and those with Pr, Nd or a noble gas.", "properties": {"valence offset": {"bar": "missed, with a mean error in a change of 0.92 eV, against a bar of 0.35 and 1.76 for predicting no change", "least_change_taken_as_resolved": "0.95 eV"}, "conduction offset": {"bar": "missed, with a mean error in a change of 0.70 eV, against a bar of 0.35 and 1.42 for predicting no change", "least_change_taken_as_resolved": "0.95 eV"}}}, "warnings": ["Only those faces of Na₂S₅ that have small cells were tried, so it may have one of lower energy.", "Nothing tests how far the two crystals would react in time, or whether this interface could be grown. Other faces, endings or oxygen contents can give very different values."], "caution": "Some of these results are doubtful; see the notes after them.", "substrate": {"formula": "LaSeF", "space_group": "P6_3/mmc", "lattice_lengths_A": [4.205, 4.205, 8.193], "face": "(10-12)", "cells_in_the_ending": 1, "outer_planes_before_relaxing": "LaF, Se₂ at 0.5 Å, LaF at 0.9 Å, LaF at 2.7 Å", "on_the_relaxed_bare_face": "each element's outermost atom lies at a depth of 0.0 Å for F, 1.0 Å for La and 1.1 Å for Se", "hse06_gap_eV": 2.45, "r2scan_rvv10_gap_without_spin_orbit_coupling_eV": 2.08, "spin_orbit_coupling_included": true, "bare_ionisation_energy_eV": 5.29, "bare_electron_affinity_eV": 2.84}, "film": {"formula": "Na2S5", "space_group": "Pnma", "lattice_lengths_A": [7.573, 14.385, 5.74], "face": "(110)", "cells_in_the_ending": 1, "outer_planes_before_relaxing": "NaS, S at 0.9 Å, S₃ at 1.5 Å, Na₂ at 2.2 Å (the cut goes through a plane of NaS₂, and leaves it partly filled, with NaS)", "on_the_relaxed_bare_face": "each element's outermost atom lies at a depth of 0.0 Å for S and 0.4 Å for Na", "note": "The lattice lengths are the unstrained crystal's, and the bare levels the strained film's.", "hse06_gap_eV": 2.78, "r2scan_rvv10_gap_without_spin_orbit_coupling_eV": 1.96, "spin_orbit_coupling_included": false, "bare_ionisation_energy_eV": 5.07, "bare_electron_affinity_eV": 2.29}, "fit": "2 cells of Na₂S₅(110) on 4 of LaSeF(10-12), with [001] along [4-2-2-3], in 184.4 Å² and 336 atoms; the film is strained by +2.3% and −3.4% in the plane and +0.4% along its normal", "values": {"valence_offset_eV": -0.19, "conduction_offset_eV": 0.14, "work_of_separation_J_per_m2": 0.53, "shortest_distance_across_A": 2.21, "interface_dipole_eV": -0.41, "alignment": "between types I and II, as the two conduction edges are nearly level"}, "standard_errors": {}, "definitions": {"valence_offset_eV": "The film's valence edge less the substrate's.", "conduction_offset_eV": "The film's conduction edge less the substrate's.", "work_of_separation_J_per_m2": "The energy to part the interface into two relaxed slabs, with the film still strained.", "shortest_distance_across_A": "The shortest distance between an atom of the substrate and one of the film.", "interface_dipole_eV": "How far joining raises the film's levels against the substrate's, from where a common vacuum level puts them."}, "search": ["the learned potential PET-MAD, with D3's dispersion, relaxed 32 placings, and has a work of separation of 0.57 J/m² for this one", "LaSeF ends, before relaxing and in one cell of its face, in LaF, Se₂ at 0.5 Å, LaF at 0.9 Å, LaF at 2.7 Å", "Na₂S₅ ends, before relaxing and in one cell of its face, in NaS, S at 0.9 Å, S₃ at 1.5 Å, Na₂ at 2.2 Å (the cut goes through a plane of NaS₂, and leaves it partly filled, with NaS)"], "other_endings": [], "bonding": "shortest distance across 2.21 Å (Na–F, the film's atom first); contacts within 1.17 times their covalent radii and 0.7 Å of both atoms' shortest: Na–F 1.6 per nm² at 2.21–2.60 Å, Na–Se 1.1 per nm² at 2.71–2.74 Å, S–La 4.3 per nm² at 2.93–3.35 Å", "structure": {"cell_A": [[4.205, 10.963, 0.0], [-12.616, 10.963, 0.0], [0.0, 0.0, 53.76]], "symbols": "La F Se Se La F La F Se Se La F La F Se Se La F La F Se Se La F La F Se Se La F La F Se Se La F La F Se Se La F La F Se Se La F La F Se Se La F La F Se Se La F La F Se Se La F La F Se Se La F La F Se Se La F La F Se Se La F La F Se Se La F La F Se Se La F La F Se Se La F La F Se Se La F La F Se Se La F La F Se Se La F La F Se Se La F La F Se Se La F La F Se Se La F La F Se Se La F La F Se Se La F La F Se Se La F La F Se Se La F La F Se Se La F S Na S S S S Na Na S S S S S Na Na S S S S S Na Na S S S S S Na Na S S S S S Na Na S S S S S Na Na S S S S S Na Na S S S S S Na Na S S S S S Na Na S S S S S Na Na S S S S S Na Na S S S S Na S S Na S S S S Na Na S S S S S Na Na S S S S S Na Na S S S S S Na Na S S S S S Na Na S S S S S Na Na S S S S S Na Na S S S S S Na Na S S S S S Na Na S S S S S Na Na S S S S S Na Na S S S S Na S", "substrate_atoms": 168, "positions_from_the_learned_potential_A": [[-4.2, 15.18, 7.46], [-10.51, 10.0, 6.95], [-8.41, 7.38, 7.64], [-6.31, 13.03, 7.42], [-8.41, 21.37, 7.91], [-6.31, 16.11, 7.89], [-6.31, 17.8, 9.74], [-4.2, 12.15, 9.72], [-10.51, 9.87, 10.25], [-4.21, 15.31, 10.31], [-6.3, 12.92, 10.69], [-8.41, 18.48, 10.78], [-8.41, 9.1, 12.54], [-6.31, 14.58, 12.54], [-4.21, 12.25, 12.99], [-6.31, 17.73, 12.99], [-8.41, 15.39, 13.44], [-10.51, 9.91, 13.44], [-6.31, 11.52, 15.26], [-4.21, 17.0, 15.26], [-6.31, 14.67, 15.71], [-8.41, 9.18, 15.71], [-6.31, 17.81, 16.17], [-8.41, 12.33, 16.17], [-4.21, 13.94, 17.98], [-6.31, 19.42, 17.98], [-4.21, 17.09, 18.43], [-6.31, 11.6, 18.43], [-8.41, 20.23, 18.89], [-6.31, 14.75, 18.89], [-6.32, 16.4, 20.75], [-8.44, 10.88, 20.61], [-6.31, 19.5, 21.17], [-4.14, 14.04, 21.16], [-6.33, 11.62, 21.57], [-8.43, 17.21, 21.65], [-8.44, 7.88, 23.58], [-6.28, 13.27, 23.32], [-8.43, 10.95, 23.7], [-6.38, 16.34, 23.86], [-8.34, 14.08, 24.11], [-6.34, 19.38, 24.47], [-4.2, 4.22, 7.46], [-6.3, 10.0, 6.95], [-4.21, 7.38, 7.64], [-2.1, 13.03, 7.42], [-8.41, 10.4, 7.91], [-2.1, 16.11, 7.89], [-6.31, 6.84, 9.74], [0.0, 12.15, 9.72], [-6.31, 9.87, 10.25], [-4.21, 4.35, 10.31], [-2.1, 12.92, 10.69], [-8.41, 7.52, 10.78], [-4.21, 9.1, 12.54], [-2.1, 14.58, 12.54], [0.0, 12.25, 12.99], [-6.31, 6.76, 12.99], [-4.21, 15.39, 13.44], [-6.31, 9.91, 13.44], [-2.1, 11.52, 15.26], [-4.21, 6.04, 15.26], [-2.1, 14.67, 15.71], [-4.21, 9.18, 15.71], [-6.31, 6.85, 16.17], [-4.21, 12.33, 16.17], [-0.0, 13.94, 17.98], [-6.31, 8.46, 17.98], [-4.21, 6.12, 18.43], [-2.1, 11.6, 18.43], [-8.41, 9.27, 18.89], [-2.1, 14.75, 18.89], [-2.11, 16.39, 20.73], [-4.2, 10.9, 20.57], [-6.31, 8.54, 21.16], [-0.06, 14.04, 21.21], [-2.06, 11.62, 21.51], [-4.23, 17.23, 21.67], [-4.11, 8.0, 23.3], [-2.09, 13.24, 25.0], [-4.13, 11.04, 23.58], [-2.1, 16.27, 23.76], [-4.2, 14.04, 24.21], [-6.14, 8.3, 24.5], [-8.41, 15.18, 7.46], [2.11, 10.0, 6.95], [-8.41, 18.34, 7.64], [-10.52, 13.03, 7.42], [0.0, 10.4, 7.91], [-10.51, 16.11, 7.89], [2.1, 6.84, 9.74], [-8.41, 12.15, 9.72], [2.1, 9.87, 10.25], [-8.42, 15.31, 10.31], [-10.51, 12.92, 10.69], [0.0, 7.52, 10.78], [-8.41, 20.06, 12.54], [-10.51, 14.58, 12.54], [-8.41, 12.25, 12.99], [2.1, 6.76, 12.99], [0.0, 4.43, 13.44], [2.1, 9.91, 13.44], [-10.51, 11.52, 15.26], [-8.41, 17.0, 15.26], [-10.51, 14.67, 15.71], [-8.41, 20.15, 15.71], [2.1, 6.85, 16.17], [0.0, 1.37, 16.17], [-8.41, 13.94, 17.98], [2.1, 8.46, 17.98], [-8.41, 17.09, 18.43], [-10.51, 11.6, 18.43], [0.0, 9.27, 18.89], [-10.51, 14.75, 18.89], [2.07, 5.43, 20.81], [-8.41, 21.85, 20.62], [2.08, 8.53, 21.18], [-8.46, 14.03, 21.16], [-10.55, 11.64, 21.7], [-0.03, 6.25, 21.77], [-8.41, 18.94, 23.45], [-10.52, 13.22, 23.77], [-0.05, 0.06, 23.77], [-10.51, 16.29, 23.99], [-0.06, 3.13, 24.3], [2.2, 8.46, 24.49], [0.0, 4.22, 7.46], [-2.1, 10.0, 6.95], [-0.0, 7.38, 7.64], [-2.1, 2.07, 7.42], [-4.2, 10.4, 7.91], [-2.1, 5.15, 7.89], [-2.1, 6.84, 9.74], [0.0, 1.19, 9.72], [-2.1, 9.87, 10.25], [-0.01, 4.35, 10.31], [-2.1, 1.96, 10.69], [-4.2, 7.52, 10.78], [-0.0, 9.1, 12.54], [-2.1, 3.62, 12.54], [-0.0, 1.28, 12.99], [-2.1, 6.76, 12.99], [-4.21, 4.43, 13.44], [-2.1, 9.91, 13.44], [2.1, 11.52, 15.26], [-0.0, 6.04, 15.26], [-2.1, 3.7, 15.71], [0.0, 9.18, 15.71], [-2.1, 6.85, 16.17], [0.0, 12.33, 16.17], [-0.0, 2.98, 17.98], [-2.1, 8.46, 17.98], [0.0, 6.12, 18.43], [2.1, 11.6, 18.43], [-4.21, 9.27, 18.89], [-2.1, 3.79, 18.89], [-2.06, 5.42, 20.77], [0.04, 10.88, 20.63], [-2.07, 8.55, 21.12], [0.01, 3.1, 21.22], [2.13, 11.64, 21.68], [-4.15, 6.24, 21.62], [0.08, 7.91, 23.74], [-2.12, 2.45, 23.4], [0.02, 11.1, 23.78], [-2.17, 5.53, 24.17], [0.01, 14.2, 24.28], [-2.13, 8.63, 24.41], [-3.87, 12.57, 46.81], [-6.75, 9.86, 46.45], [-4.6, 8.34, 45.92], [-5.39, 12.16, 45.45], [-10.13, 14.8, 45.27], [-6.81, 13.72, 45.43], [-9.22, 12.32, 44.38], [-2.85, 6.85, 44.44], [-11.66, 10.77, 43.97], [-8.22, 9.65, 44.08], [-0.52, 1.29, 43.93], [-3.04, 10.7, 43.46], [-1.24, 5.07, 43.26], [-5.55, 9.1, 43.26], [1.0, 3.48, 42.74], [-2.78, 8.87, 42.54], [2.3, 11.78, 42.46], [-3.8, 11.99, 42.02], [-9.19, 13.28, 41.83], [-5.86, 11.76, 41.93], [-8.76, 8.98, 41.25], [-2.44, 3.45, 41.23], [-9.61, 11.67, 40.61], [-6.27, 10.24, 40.6], [-11.67, 11.49, 40.51], [-0.93, 11.58, 40.05], [-0.02, 3.67, 39.95], [-3.87, 8.98, 39.91], [-9.86, 14.34, 39.23], [0.49, 12.81, 39.2], [0.25, 1.84, 39.06], [-2.36, 11.14, 38.63], [-7.23, 13.67, 38.56], [-3.7, 12.72, 38.54], [-6.12, 11.15, 37.89], [2.29, 11.14, 37.89], [-8.55, 9.58, 37.25], [-5.04, 8.61, 37.2], [-9.91, 11.15, 37.15], [-1.99, 4.0, 36.72], [-10.65, 14.95, 36.57], [-2.4, 7.94, 36.54], [-8.38, 13.3, 35.87], [-1.74, 2.16, 35.83], [-11.33, 10.7, 35.71], [-2.68, 5.32, 35.27], [-5.99, 12.04, 35.17], [-2.65, 10.61, 35.17], [-5.58, 7.8, 34.52], [0.72, 2.32, 34.53], [-6.42, 10.48, 33.89], [-3.07, 9.05, 33.87], [-8.48, 10.3, 33.78], [0.17, 4.91, 33.33], [-9.44, 13.44, 33.23], [1.42, 13.28, 33.18], [-6.67, 13.15, 32.51], [-0.52, 0.66, 32.48], [-9.17, 11.61, 32.33], [-1.27, 4.47, 31.9], [-4.03, 12.49, 31.83], [-2.6, 6.06, 31.75], [-2.91, 9.97, 31.14], [-11.41, 9.97, 31.15], [-5.42, 8.51, 30.61], [0.32, 12.92, 30.42], [-6.86, 10.0, 30.6], [-11.49, 13.78, 29.5], [-7.52, 13.72, 29.93], [2.91, 12.07, 29.71], [-5.11, 12.27, 29.09], [-11.23, 11.87, 28.81], [-8.24, 9.5, 29.13], [0.36, 4.03, 27.99], [-2.64, 10.97, 28.42], [-1.71, 3.78, 27.91], [-2.39, 6.64, 27.66], [-8.64, 12.08, 27.95], [-3.52, 9.42, 27.38], [-2.14, 2.32, 26.48], [-5.57, 9.71, 27.5], [-6.36, 12.89, 26.4], [-2.14, 10.77, 25.44], [-6.52, 10.82, 26.01], [-5.97, 7.08, 46.81], [-4.65, 15.34, 46.45], [-2.5, 13.82, 45.92], [-7.49, 6.68, 45.45], [-8.02, 20.29, 45.27], [-8.91, 8.24, 45.43], [-7.12, 17.8, 44.38], [-0.75, 12.33, 44.44], [-9.56, 16.26, 43.97], [-6.12, 15.14, 44.08], [1.58, 6.78, 43.93], [-5.14, 5.21, 43.46], [0.86, 10.55, 43.26], [-3.45, 14.58, 43.26], [3.1, 8.96, 42.74], [-0.68, 14.35, 42.54], [0.19, 6.3, 42.46], [-5.9, 6.51, 42.02], [-7.09, 18.76, 41.83], [-3.76, 17.24, 41.93], [-6.65, 14.47, 41.25], [-0.33, 8.93, 41.23], [-7.51, 17.15, 40.61], [-4.16, 15.72, 40.6], [-9.57, 16.97, 40.51], [-3.03, 6.1, 40.05], [2.09, 9.15, 39.95], [-1.77, 14.47, 39.91], [-7.76, 19.82, 39.23], [-1.61, 7.33, 39.2], [2.35, 7.32, 39.06], [-4.46, 5.66, 38.63], [-9.33, 8.19, 38.56], [-5.8, 7.24, 38.54], [-4.02, 16.63, 37.89], [0.18, 5.66, 37.89], [-6.45, 15.06, 37.25], [-2.94, 14.1, 37.2], [-7.81, 16.63, 37.15], [0.11, 9.48, 36.72], [-8.55, 20.43, 36.57], [-0.3, 13.42, 36.54], [-6.28, 18.78, 35.87], [0.36, 7.64, 35.83], [-9.22, 16.18, 35.71], [-0.58, 10.8, 35.27], [-3.89, 17.52, 35.17], [-4.75, 5.13, 35.17], [-3.48, 13.28, 34.52], [2.82, 7.81, 34.53], [-4.31, 15.96, 33.89], [-0.97, 14.53, 33.87], [-6.38, 15.78, 33.78], [2.27, 10.39, 33.33], [-7.33, 18.92, 33.23], [-0.68, 7.8, 33.18], [-8.77, 7.67, 32.51], [1.59, 6.14, 32.48], [-7.07, 17.09, 32.33], [0.83, 9.95, 31.9], [-6.13, 7.0, 31.83], [-0.49, 11.54, 31.75], [-4.99, 4.52, 31.18], [-9.3, 15.43, 31.17], [-3.3, 14.03, 30.7], [-1.86, 7.41, 30.37], [-4.76, 15.5, 30.67], [-9.41, 19.28, 29.68], [-5.47, 19.22, 29.95], [0.74, 6.68, 29.62], [-7.4, 6.64, 29.32], [-9.15, 17.34, 29.05], [-6.13, 15.03, 29.16], [2.61, 9.45, 28.04], [-4.85, 5.61, 28.44], [0.54, 9.26, 27.86], [-0.18, 12.11, 27.83], [-6.75, 17.8, 27.93], [-1.26, 14.99, 27.27], [0.02, 7.6, 26.74], [-3.31, 14.82, 27.64], [-4.3, 17.96, 26.61], [-5.84, 6.95, 26.24], [-4.56, 15.93, 26.4]], "relaxed_positions_A": [[-4.2, 15.18, 7.46], [-10.51, 10.0, 6.95], [-8.41, 7.38, 7.64], [-6.31, 13.03, 7.42], [-8.41, 21.37, 7.91], [-6.31, 16.11, 7.89], [-6.31, 17.8, 9.74], [-4.2, 12.15, 9.72], [-10.51, 9.87, 10.25], [-4.21, 15.31, 10.31], [-6.3, 12.92, 10.69], [-8.41, 18.48, 10.78], [-8.41, 9.1, 12.54], [-6.31, 14.58, 12.54], [-4.21, 12.25, 12.99], [-6.31, 17.73, 12.99], [-8.41, 15.39, 13.44], [-10.51, 9.91, 13.44], [-6.31, 11.52, 15.26], [-4.21, 17.0, 15.26], [-6.31, 14.67, 15.71], [-8.41, 9.18, 15.71], [-6.31, 17.81, 16.17], [-8.41, 12.33, 16.17], [-4.21, 13.94, 17.98], [-6.31, 19.42, 17.98], [-4.21, 17.09, 18.43], [-6.31, 11.6, 18.43], [-8.41, 20.23, 18.89], [-6.31, 14.75, 18.89], [-6.32, 16.4, 20.73], [-8.44, 10.87, 20.65], [-6.3, 19.5, 21.19], [-4.12, 14.03, 21.16], [-6.33, 11.63, 21.56], [-8.42, 17.2, 21.66], [-8.45, 7.87, 23.54], [-6.3, 13.28, 23.31], [-8.42, 10.96, 23.75], [-6.37, 16.35, 23.92], [-8.36, 14.09, 24.09], [-6.36, 19.36, 24.5], [-4.2, 4.22, 7.46], [-6.3, 10.0, 6.95], [-4.21, 7.38, 7.64], [-2.1, 13.03, 7.42], [-8.41, 10.4, 7.91], [-2.1, 16.11, 7.89], [-6.31, 6.84, 9.74], [0.0, 12.15, 9.72], [-6.31, 9.87, 10.25], [-4.21, 4.35, 10.31], [-2.1, 12.92, 10.69], [-8.41, 7.52, 10.78], [-4.21, 9.1, 12.54], [-2.1, 14.58, 12.54], [0.0, 12.25, 12.99], [-6.31, 6.76, 12.99], [-4.21, 15.39, 13.44], [-6.31, 9.91, 13.44], [-2.1, 11.52, 15.26], [-4.21, 6.04, 15.26], [-2.1, 14.67, 15.71], [-4.21, 9.18, 15.71], [-6.31, 6.85, 16.17], [-4.21, 12.33, 16.17], [0.0, 13.94, 17.98], [-6.31, 8.46, 17.98], [-4.21, 6.12, 18.43], [-2.1, 11.6, 18.43], [-8.41, 9.27, 18.89], [-2.1, 14.75, 18.89], [-2.1, 16.4, 20.72], [-4.2, 10.88, 20.59], [-6.31, 8.54, 21.18], [-0.06, 14.05, 21.21], [-2.06, 11.62, 21.5], [-4.23, 17.21, 21.68], [-4.12, 7.98, 23.31], [-2.1, 13.3, 24.98], [-4.14, 11.06, 23.61], [-2.08, 16.33, 23.79], [-4.22, 14.07, 24.17], [-6.13, 8.34, 24.53], [-8.41, 15.18, 7.46], [2.11, 10.0, 6.95], [-8.41, 18.34, 7.64], [-10.52, 13.03, 7.42], [0.0, 10.4, 7.91], [-10.51, 16.11, 7.89], [2.1, 6.84, 9.74], [-8.41, 12.15, 9.72], [2.1, 9.87, 10.25], [-8.42, 15.31, 10.31], [-10.51, 12.92, 10.69], [0.0, 7.52, 10.78], [-8.41, 20.06, 12.54], [-10.51, 14.58, 12.54], [-8.41, 12.25, 12.99], [2.1, 6.76, 12.99], [0.0, 4.43, 13.44], [2.1, 9.91, 13.44], [-10.51, 11.52, 15.26], [-8.41, 17.0, 15.26], [-10.51, 14.67, 15.71], [-8.41, 20.15, 15.71], [2.1, 6.85, 16.17], [0.0, 1.37, 16.17], [-8.41, 13.94, 17.98], [2.1, 8.46, 17.98], [-8.41, 17.09, 18.43], [-10.51, 11.6, 18.43], [0.0, 9.27, 18.89], [-10.51, 14.75, 18.89], [2.08, 5.43, 20.77], [-8.42, 21.84, 20.65], [2.07, 8.53, 21.2], [-8.46, 14.03, 21.14], [-10.55, 11.64, 21.69], [-0.04, 6.22, 21.79], [-8.42, 18.92, 23.46], [-10.52, 13.24, 23.71], [-0.04, 0.08, 23.8], [-10.5, 16.31, 24.01], [-0.05, 3.14, 24.22], [2.18, 8.47, 24.48], [0.0, 4.22, 7.46], [-2.1, 10.0, 6.95], [-0.0, 7.38, 7.64], [-2.1, 2.07, 7.42], [-4.2, 10.4, 7.91], [-2.1, 5.15, 7.89], [-2.1, 6.84, 9.74], [0.0, 1.19, 9.72], [-2.1, 9.87, 10.25], [-0.01, 4.35, 10.31], [-2.1, 1.96, 10.69], [-4.2, 7.52, 10.78], [0.0, 9.1, 12.54], [-2.1, 3.62, 12.54], [0.0, 1.28, 12.99], [-2.1, 6.76, 12.99], [-4.21, 4.43, 13.44], [-2.1, 9.91, 13.44], [2.1, 11.52, 15.26], [0.0, 6.04, 15.26], [-2.1, 3.7, 15.71], [0.0, 9.18, 15.71], [-2.1, 6.85, 16.17], [0.0, 12.33, 16.17], [0.0, 2.98, 17.98], [-2.1, 8.46, 17.98], [0.0, 6.12, 18.43], [2.1, 11.6, 18.43], [-4.21, 9.27, 18.89], [-2.1, 3.79, 18.89], [-2.07, 5.43, 20.72], [0.04, 10.87, 20.66], [-2.05, 8.54, 21.15], [0.02, 3.1, 21.19], [2.12, 11.65, 21.67], [-4.12, 6.23, 21.64], [0.07, 7.91, 23.67], [-2.12, 2.47, 23.39], [0.02, 11.12, 23.82], [-2.16, 5.55, 24.28], [0.01, 14.2, 24.26], [-2.13, 8.64, 24.45], [-3.94, 12.54, 46.84], [-6.83, 9.84, 46.48], [-4.67, 8.32, 45.95], [-5.46, 12.14, 45.48], [-10.2, 14.78, 45.3], [-6.88, 13.69, 45.46], [-9.3, 12.29, 44.41], [-2.93, 6.82, 44.47], [-11.73, 10.75, 44.0], [-8.3, 9.63, 44.11], [-0.6, 1.27, 43.96], [-3.11, 10.67, 43.49], [-1.32, 5.05, 43.29], [-5.62, 9.08, 43.29], [0.93, 3.45, 42.77], [-2.85, 8.85, 42.57], [2.22, 11.76, 42.49], [-3.87, 11.96, 42.05], [-9.26, 13.26, 41.86], [-5.93, 11.74, 41.96], [-8.83, 8.96, 41.28], [-2.51, 3.42, 41.26], [-9.68, 11.64, 40.64], [-6.34, 10.22, 40.63], [-11.75, 11.46, 40.54], [-1.0, 11.55, 40.08], [-0.09, 3.64, 39.98], [-3.94, 8.96, 39.94], [-9.93, 14.32, 39.26], [0.42, 12.78, 39.23], [0.18, 1.81, 39.09], [-2.43, 11.11, 38.66], [-7.3, 13.65, 38.59], [-3.77, 12.7, 38.57], [-6.2, 11.12, 37.92], [2.21, 11.12, 37.92], [-8.62, 9.56, 37.28], [-5.12, 8.59, 37.23], [-9.98, 11.13, 37.18], [-2.06, 3.98, 36.75], [-10.72, 14.93, 36.6], [-2.48, 7.92, 36.57], [-8.46, 13.28, 35.9], [-1.82, 2.14, 35.86], [-11.4, 10.67, 35.74], [-2.76, 5.29, 35.3], [-6.06, 12.02, 35.2], [-2.72, 10.58, 35.2], [-5.65, 7.78, 34.55], [0.65, 2.3, 34.56], [-6.49, 10.45, 33.92], [-3.15, 9.03, 33.9], [-8.55, 10.27, 33.81], [0.09, 4.88, 33.36], [-9.51, 13.42, 33.26], [1.35, 13.25, 33.21], [-6.74, 13.13, 32.54], [-0.59, 0.63, 32.51], [-9.24, 11.59, 32.36], [-1.34, 4.44, 31.93], [-4.1, 12.46, 31.86], [-2.64, 6.05, 31.77], [-2.95, 9.95, 31.11], [-11.47, 9.93, 31.17], [-5.5, 8.48, 30.63], [0.28, 12.89, 30.43], [-6.95, 9.96, 30.63], [-11.52, 13.74, 29.65], [-7.59, 13.67, 29.94], [2.89, 12.05, 29.69], [-5.13, 12.25, 29.05], [-11.21, 11.84, 28.94], [-8.3, 9.45, 29.14], [0.37, 3.99, 28.13], [-2.63, 10.97, 28.43], [-1.7, 3.73, 28.01], [-2.35, 6.56, 27.46], [-8.65, 12.02, 27.89], [-3.53, 9.41, 27.41], [-2.09, 2.3, 26.54], [-5.59, 9.75, 27.53], [-6.38, 12.91, 26.4], [-2.16, 10.74, 25.44], [-6.52, 10.84, 26.0], [-6.04, 7.06, 46.84], [-4.72, 15.32, 46.48], [-2.57, 13.8, 45.95], [-7.56, 6.66, 45.48], [-8.1, 20.26, 45.3], [-8.98, 8.21, 45.46], [-7.19, 17.77, 44.41], [-0.82, 12.3, 44.47], [-9.63, 16.23, 44.0], [-6.19, 15.11, 44.11], [1.51, 6.75, 43.96], [-5.22, 5.19, 43.49], [0.79, 10.53, 43.29], [-3.52, 14.56, 43.29], [3.03, 8.93, 42.77], [-0.75, 14.33, 42.57], [0.12, 6.27, 42.49], [-5.97, 6.48, 42.05], [-7.16, 18.74, 41.86], [-3.83, 17.22, 41.96], [-6.73, 14.44, 41.28], [-0.41, 8.91, 41.26], [-7.58, 17.13, 40.64], [-4.24, 15.7, 40.63], [-9.64, 16.94, 40.54], [-3.1, 6.07, 40.08], [2.01, 9.12, 39.98], [-1.84, 14.44, 39.94], [-7.83, 19.8, 39.26], [-1.68, 7.3, 39.23], [2.28, 7.29, 39.09], [-4.54, 5.63, 38.66], [-9.4, 8.17, 38.59], [-5.88, 7.22, 38.57], [-4.09, 16.6, 37.92], [0.11, 5.64, 37.92], [-6.52, 15.04, 37.28], [-3.01, 14.07, 37.23], [-7.88, 16.61, 37.18], [0.04, 9.46, 36.75], [-8.62, 20.41, 36.6], [-0.37, 13.4, 36.57], [-6.35, 18.76, 35.9], [0.29, 7.62, 35.86], [-9.3, 16.15, 35.74], [-0.65, 10.77, 35.3], [-3.96, 17.5, 35.2], [-4.82, 5.1, 35.2], [-3.55, 13.26, 34.55], [2.75, 7.78, 34.56], [-4.39, 15.94, 33.92], [-1.04, 14.51, 33.9], [-6.45, 15.75, 33.81], [2.2, 10.36, 33.36], [-7.41, 18.9, 33.26], [-0.75, 7.77, 33.21], [-8.84, 7.65, 32.54], [1.51, 6.11, 32.51], [-7.14, 17.07, 32.36], [0.76, 9.92, 31.93], [-6.21, 6.98, 31.86], [-0.54, 11.53, 31.78], [-5.02, 4.5, 31.16], [-9.36, 15.4, 31.17], [-3.37, 13.99, 30.7], [-1.91, 7.36, 30.35], [-4.84, 15.46, 30.66], [-9.45, 19.25, 29.77], [-5.53, 19.17, 29.95], [0.72, 6.64, 29.57], [-7.44, 6.58, 29.31], [-9.11, 17.34, 29.08], [-6.19, 14.98, 29.17], [2.59, 9.46, 28.15], [-4.8, 5.61, 28.43], [0.52, 9.23, 27.94], [-0.15, 12.07, 27.78], [-6.78, 17.86, 27.78], [-1.22, 14.97, 27.28], [0.08, 7.59, 26.79], [-3.25, 14.83, 27.7], [-4.26, 17.94, 26.64], [-5.83, 6.98, 26.25], [-4.49, 15.91, 26.43]], "largest_force_eV_per_A": 0.015}, "notes_on_the_results": {"warnings": ["Na₂S₅'s bare levels, and so the dipole, are those of its partly filled plane, and may be far from a real surface's. So may the line-up, where the crystals hardly bond.", "The joined cell has rearranged, moving an atom of F in LaSeF by 1.6 Å and an atom of Na in Na₂S₅ by 1.9 Å, and another search could end elsewhere.", "The crystals have begun to react or mix, and the values include that. These atoms have lost at least half of their shortest bonds to their own crystal, and are bonded to the other: 1 Na of Na₂S₅ (from S to F).", "Alone, the slab of LaSeF has rearranged, moving an atom of F by 1.7 Å, much as in the joined cell. Its bare levels are that slab's, and the work is measured against it."]}, "run_times": ["structure search with the learned potential PET-MAD and D3 (336 atoms): 1,183 s on 16 vCPUs (AMD EPYC).", "r²SCAN+rVV10 potentials and edges of a bulk crystal in our DFT code, 2 runs (6 to 28 atoms): 6 to 12 s each on 16 vCPUs (AMD EPYC).", "HSE06 band edges of a bulk crystal in our DFT code (6 atoms): 10 s on 16 vCPUs (AMD EPYC).", "HSE06 band edges of a bulk crystal in our DFT code (28 atoms): 9 s on 60 vCPUs (AMD EPYC).", "r²SCAN+rVV10 relaxation of a slab in our DFT code (336 atoms): 1,985 s on 60 vCPUs (Intel Xeon).", "r²SCAN+rVV10 single point of a slab in our DFT code (336 atoms): 377 s on 60 vCPUs (Intel Xeon).", "r²SCAN+rVV10 relaxation of a slab in our DFT code, 2 runs (168 atoms): 146 to 300 s each on 16 vCPUs (AMD EPYC).", "r²SCAN+rVV10 single point of a slab in our DFT code, 2 runs (168 atoms): 153 to 242 s each on 16 vCPUs (AMD EPYC)."]}